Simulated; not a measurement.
{"property": "energy of slip along a plane", "host": "InAs", "host_structure": "zinc-blende", "slip": "slip by 1/2[1 -1 0] on (1 1 1), in the shuffle set", "condition": "−2% of biaxial strain", "series": ["The slip by 1/2[1 -1 0] on (1 1 1), in the shuffle set in zinc-blende InAs, by biaxial strain"], "definition": "It's the generalised stacking-fault energy: the excess over the perfect crystal, for each unit of area, as the crystal above a plane slips on that below. Its highest value is the unstable fault energy, and isn't a dislocation's Peierls barrier. On the straight path the atoms and the cell relax only along the normal. Its second half mirrors its first. On the free path they also relax sideways, at right angles to the vector. No atom relaxes along the vector, and the plane keeps its smallest cell, so a lower route may exist. The strain lies in the fault's plane, and the crystal is free along the normal.", "method": "r²SCAN, with plane waves and PAW, in a leaning periodic cell of 12 atoms with no vacuum, and one slip plane in its 21 Å. The learned potential PET-MAD mapped 165 shifts, up to 1.5 Å to either side of the straight path, in the unstrained neutral crystal. Its lowest route gave the free path's starts. The plane waves faded out smoothly about a cutoff of 390 eV, with Gaussian smearing of 0.05 eV, and energies are taken to zero width. It was relaxed on 6×6×1 (generalised) k-points, and its energy is on 11×11×1 (generalised). The DFT code's search for lower electronic states ran on each final structure, and included magnetic ones. HSE06, PBEsol and LDA repeated the highest points as single points on r²SCAN's structures, at 300, 300 and 300 eV. The structures were scaled by 0.996 for PBEsol and 0.986 for LDA, which brings the pure host to that functional's own volume. HSE06 took the coarser mesh, and its energies add r²SCAN's change from that to the finer one. There is no spin–orbit coupling, and no vibration or temperature. Neighbours are listed out to 3.23 Å, or to 1.22 times the nearest one's distance if that is more.", "known_errors": "The energy of slip hasn't been checked against measurements. Cells half as long again moved six curves' tops by 0.3% on average. A search on a wider grid, with about four times the points, found no lower unbroken path for any of 20 curves drawn at random. The effect of strain or of carriers hasn't been checked against measurements.", "doubts": ["Some of these results are doubtful; see the notes after them."], "geometry_r2SCAN": {"vector_in_the_printed_cells_ang": [2.117, -3.666, 0.0], "its_length_ang": 4.233, "gap_between_the_atomic_planes_ang": 2.639}, "straight_path": {"highest_energy_mJ_per_m2": {"r2SCAN": 814, "HSE06": 854, "PBEsol": 688, "LDA": 717}, "agreement": "The methods agree on the sign. They span 166, or 22% of their mean size.", "its_share_of_the_vector": 0.5, "steepest_slope_r2SCAN_GPa": 6.46, "curve_r2SCAN": {"share_of_the_vector": [0.062, 0.125, 0.188, 0.25, 0.312, 0.375, 0.438, 0.5], "energy_mJ_per_m2": [18.2, 72.9, 164, 291, 449, 618, 759, 814], "restoring_stress_GPa": [1.38, 2.77, 4.15, 5.41, 6.31, 6.2, 4.09, 0.0], "expansion_along_the_normal_ang": [-0.01, -0.02, -0.03, -0.05, -0.06, -0.06, -0.06, -0.06], "gap_on_the_mesh_eV": [1.12, 1.09, 1.05, 0.99, 0.9, 0.74, 0.52, 0.41], "shortest_distance_across_the_plane_ang": ["In–As 2.64", "In–As 2.66", "In–As 2.68", "In–As 2.71", "In–As 2.77", "In–As 2.86", "In–As 2.98", "In–As 3.14"]}, "at_the_highest_point_r2SCAN": {"on_the_coarser_mesh_mJ_per_m2": 814, "nearest_inequivalent_atoms": [{"element": "In", "height_ang": -4.82, "neighbours_ang": "3 As at 2.616, 1 As at 2.653", "bader_charge_e": 0.82}, {"element": "As", "height_ang": -2.17, "neighbours_ang": "3 In at 2.643, 1 In at 2.653", "bader_charge_e": -0.78}, {"element": "In", "height_ang": -1.16, "neighbours_ang": "3 As at 2.643, 2 As at 3.143", "bader_charge_e": 0.89}, {"element": "As", "height_ang": 1.16, "neighbours_ang": "3 In at 2.675, 2 In at 3.143", "bader_charge_e": -0.9}, {"element": "In", "height_ang": 2.25, "neighbours_ang": "1 As at 2.644, 3 As at 2.675", "bader_charge_e": 0.81}, {"element": "As", "height_ang": 4.89, "neighbours_ang": "3 In at 2.614, 1 In at 2.644", "bader_charge_e": -0.83}], "cell_ang": [[4.233, 0.0, 0.0], [2.117, 3.666, 0.0], [-1.058, 1.833, 21.357]], "atoms_ang": ["As 2.117 3.666 1.356", "In 2.117 1.222 2.284", "As 2.117 1.222 4.925", "In 4.233 2.444 5.859", "As 4.233 2.444 8.512", "In 2.117 3.666 9.519", "As 3.175 1.833 11.842", "In 1.058 3.055 12.928", "As 1.058 3.055 15.572", "In 3.175 4.277 16.498", "As 3.175 4.277 19.142", "In 3.175 1.833 20.071"]}}, "free_path": {"highest_energy_mJ_per_m2": {"r2SCAN": 724, "HSE06": 771, "PBEsol": 602, "LDA": 626}, "agreement": "The methods agree on the sign. They span 169, or 25% of their mean size.", "its_share_of_the_vector": 0.5, "curve_r2SCAN": {"share_of_the_vector": [0.062, 0.125, 0.188, 0.25, 0.312, 0.375, 0.438, 0.5, 0.562, 0.625, 0.688, 0.75, 0.812, 0.875, 0.938], "energy_mJ_per_m2": [18.2, 72.4, 162, 283, 427, 572, 683, 724, 683, 572, 427, 283, 162, 72.4, 18.2], "restoring_stress_GPa": [1.38, 2.72, 4.01, 5.1, 5.62, 5.11, 3.08, 0.0, -3.08, -5.11, -5.62, -5.1, -4.01, -2.73, -1.37], "expansion_along_the_normal_ang": [-0.01, -0.02, -0.04, -0.06, -0.09, -0.13, -0.16, -0.16, -0.16, -0.13, -0.09, -0.06, -0.04, -0.02, -0.01], "move_to_the_side_ang": [-0.01, -0.04, -0.1, -0.16, -0.27, -0.41, -0.53, -0.58, -0.53, -0.41, -0.27, -0.16, -0.1, -0.04, -0.01], "gap_on_the_mesh_eV": [1.12, 1.09, 1.05, 1.0, 0.93, 0.67, 0.45, 0.28, 0.45, 0.67, 0.93, 1.0, 1.05, 1.09, 1.12], "shortest_distance_across_the_plane_ang": ["In–As 2.64", "In–As 2.66", "In–As 2.68", "In–As 2.71", "In–As 2.76", "In–As 2.84", "In–As 2.95", "In–As 3.11", "In–As 2.95", "In–As 2.84", "In–As 2.76", "In–As 2.71", "In–As 2.68", "In–As 2.66", "In–As 2.64"]}, "at_the_highest_point_r2SCAN": {"on_the_coarser_mesh_mJ_per_m2": 725, "nearest_inequivalent_atoms": [{"element": "In", "height_ang": -4.76, "neighbours_ang": "2 As at 2.615, 1 As at 2.622, 1 As at 2.649", "bader_charge_e": 0.83}, {"element": "As", "height_ang": -2.12, "neighbours_ang": "1 In at 2.604, 1 In at 2.649, 2 In at 2.659", "bader_charge_e": -0.79}, {"element": "In", "height_ang": -1.12, "neighbours_ang": "1 As at 2.604, 2 As at 2.659, 2 As at 3.109", "bader_charge_e": 0.9}, {"element": "As", "height_ang": 1.12, "neighbours_ang": "1 In at 2.629, 2 In at 2.702, 2 In at 3.109", "bader_charge_e": -0.92}, {"element": "In", "height_ang": 2.21, "neighbours_ang": "1 As at 2.629, 1 As at 2.641, 2 As at 2.702", "bader_charge_e": 0.82}, {"element": "As", "height_ang": 4.85, "neighbours_ang": "3 In at 2.614, 1 In at 2.641", "bader_charge_e": -0.84}], "cell_ang": [[4.233, 0.0, 0.0], [2.117, 3.666, 0.0], [-1.561, 1.543, 21.254]], "atoms_ang": ["As 2.269 3.754 1.406", "In 2.269 1.310 2.336", "As 2.297 1.326 4.975", "In 4.418 2.551 5.911", "As 4.227 2.441 8.550", "In 2.077 3.643 9.548", "As 2.778 1.604 11.788", "In 0.615 2.799 12.881", "As 0.715 2.857 15.519", "In 2.832 4.079 16.447", "As 2.830 4.078 19.089", "In 2.829 1.634 20.020"]}}, "perfect_crystal_r2SCAN": {"space_group": "F-43m (216)", "unstrained_cell_to_which_the_indices_refer": {"a_ang": 6.109, "b_ang": 6.109, "c_ang": 6.109, "alpha": 90.0, "beta": 90.0, "gamma": 90.0}, "bulk_modulus_at_fixed_shape_and_sites_GPa": 57, "unstrained_gap_eV": 0.09, "stress_xx_yy_zz_GPa_tension_positive": [-2.6, -2.6, 0.0], "atoms": [{"element": "As", "neighbours_ang": "3 In at 2.615, 1 In at 2.639", "bader_charge_e": -0.85}, {"element": "In", "neighbours_ang": "3 As at 2.615, 1 As at 2.639", "bader_charge_e": 0.85}]}, "notes_on_the_results": {"doubts": ["In HSE06 the DFT code warned of gap_may_close. That is a numerical caution on a cell with little or no gap, and not a finding."]}, "run_times": ["r²SCAN relaxation of the perfect crystal, in the DFT code (2 atoms): 10 s on 8 vCPUs (AMD EPYC).", "a search of paths of slip on the learned potential PET-MAD (8 atoms): 21 s on 16 vCPUs (Intel Xeon).", "r²SCAN single points of the perfect crystal, in the DFT code (12 atoms): 19 s on 8 vCPUs (AMD EPYC).", "r²SCAN relaxations and single points along a slip, in the DFT code, 3 runs (12 atoms): 44 to 454 s each on 16 vCPUs (AMD EPYC).", "HSE06 single points on r²SCAN's structures, in the DFT code (12 atoms): 25 s on one H200.", "PBEsol search for the perfect crystal's volume, in the DFT code (2 atoms): 4 s on 8 vCPUs (AMD EPYC).", "PBEsol single points on r²SCAN's structures, in the DFT code (12 atoms): 37 s on 16 vCPUs (AMD EPYC).", "LDA search for the perfect crystal's volume, in the DFT code (2 atoms): 4 s on 8 vCPUs (AMD EPYC).", "LDA single points on r²SCAN's structures, in the DFT code (12 atoms): 32 s on 16 vCPUs (AMD EPYC)."]}